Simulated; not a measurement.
{"material": "Pnma La₂S₃(101) on P4₂/ncm AuI(001)", "family": "junctions of semiconductors and insulators", "design": {"substrate": "AuI", "film": "La2S3", "fit": 1}, "method": "Our DFT code. r²SCAN+rVV10 with PAW at 480 eV and a dipole correction, on two stoichiometric slabs that meet at one interface, in vacuum. A metal's slab is about 12 Å thick, and another's about 18 to 22 Å, or less in the densest crystals. The learned potential PET-MAD, with D3, thins the strained film, relaxes each slab's far face, and searches the placings of a few stored endings. It moves a magnetic metal, and some other magnets, only as a whole, and those thin as a usual metal does. For up to three pairs of endings, DFT then relaxes up to 6 Å on each side of the interface, with the rest of the film rigid, and the same atoms of each slab alone. The values are those of the pair with the highest work of separation less the cost of its two cuts, which is the potential's less what the bare slabs gain in DFT. Band edges are the unstrained bulk crystals' in HSE06, plus spin–orbit shifts from r²SCAN in VASP where an element is as heavy as Cu (in a magnet, only with Se, Br, Te or I). They are lined up by the atoms' potentials in each slab's middle, and followed to the interface along any field there. Where a metal's carriers enter r²SCAN's own bands, they are read just behind the relaxed atoms. The crystals were relaxed once beforehand in VASP's r²SCAN+rVV10, and PET-MAD ranked their faces.", "check_against_measurements": {"summary": "The valence offsets were compared with published measurements on 103 pairs, whatever face was measured, and the conduction offsets on 40, many of them derived from measured gaps. They were 0.91 and 0.93 eV off (root mean square). Half of the valence offsets were within 0.38 eV, but 19 missed by over 1 eV, and the worst by 3.9 eV. Sorted afterwards, those with a face that is said to be made neutral by a partly filled plane, or with a warning of a field, did no better than predicting no change, and those with a gap of over 6 eV were about 1.2 eV off. The work and the dipole are unchecked. About a fifth of the library was added after this comparison: most of its magnets, ordered alloys and semimetals, every crystal of over 24 atoms, and those with Pr, Nd or a noble gas.", "properties": {"valence offset": {"bar": "missed, with a mean error in a change of 0.92 eV, against a bar of 0.35 and 1.76 for predicting no change", "least_change_taken_as_resolved": "0.95 eV"}, "conduction offset": {"bar": "missed, with a mean error in a change of 0.70 eV, against a bar of 0.35 and 1.42 for predicting no change", "least_change_taken_as_resolved": "0.95 eV"}}}, "no_result": "The band edges of bulk La₂S₃ couldn't be calculated, so no DFT was run on the interface. The electrons did not reach self-consistency.", "run_times": ["structure search with the learned potential PET-MAD and D3 (128 atoms): 178 s on 16 vCPUs (AMD EPYC).", "r²SCAN+rVV10 potentials and edges of a bulk crystal in our DFT code, 2 runs (8 to 20 atoms): 5 to 9 s each on 16 vCPUs (AMD EPYC).", "HSE06 band edges of a bulk crystal in our DFT code (8 atoms): 18 s on 16 vCPUs (AMD EPYC).", "HSE06 band edges of a bulk crystal in our DFT code (20 atoms): 6 s on 60 vCPUs (AMD EPYC)."]}